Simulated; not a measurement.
{"material": "amorphous La₄₅Si₃₉Al₁₆ oxide", "family": "silicate, aluminate and oxynitride glasses", "design": {"Al": 16, "Mg": 0, "Sr": 0, "La": 45, "Y": 0, "Sc": 0, "Ta": 0, "Ti": 0, "nitrogen": 0}, "nominal_atomic_percent": {"La": 16.7, "Si": 14.47, "Al": 5.94, "O": 62.89}, "method": "One small cell of this glass, which a learned potential quenched from the melt. r²SCAN in the DFT code relaxed the atoms without spin, in a cell whose volume the potential had set, and HSE06 was run on the result. A gap lies between a cell's highest filled and lowest empty levels at Γ, so tail and defect states count. The formation energy is from the elements' crystals and O₂ and N₂ molecules, with no correction. The quench is many orders of magnitude faster than any real melt's, and the glass has no hydrogen or pores, so a deposited film may be denser or lighter. This composition may crystallise or unmix when it is really melted.", "check_against_measurements": "None of these values has been checked against measurements.", "atoms_in_the_cell": {"Al": 5, "La": 13, "O": 49, "Si": 11}, "shows_crystalline_order": false, "formation_energy_ev_per_atom": -3.337, "r2scan_gap_ev": 4.3, "hse06_gap_ev": 5.445, "relaxation": {"converged": true, "steps": 8, "energy_change_ev": -0.145, "largest_force_left_ev_per_angstrom": 0.037}, "structure_from_the_learned_potential": {"cubic_cell_side_angstrom": 10.442, "positions_angstrom": {"Al": [[4.248, 6.182, 5.544], [1.635, 5.316, 6.696], [8.805, 8.208, 3.416], [4.419, 3.253, 4.727], [2.073, 4.103, 3.69]], "La": [[5.349, 0.038, 10.033], [9.732, 0.516, 9.255], [7.396, 0.806, 3.271], [2.391, 8.228, 9.382], [8.847, 5.062, 8.503], [2.002, 7.661, 3.898], [3.505, 0.679, 2.694], [5.72, 9.259, 6.255], [0.758, 3.468, 0.658], [9.94, 8.355, 6.669], [5.819, 7.683, 2.633], [9.334, 4.682, 4.114], [4.817, 4.714, 8.421]], "O": [[3.508, 7.103, 1.939], [2.492, 4.701, 2.009], [3.736, 10.414, 5.076], [3.47, 9.375, 7.512], [0.489, 9.17, 8.604], [7.684, 7.64, 6.383], [3.349, 5.686, 10.097], [4.535, 2.346, 1.025], [7.104, 3.165, 1.483], [0.225, 8.432, 0.88], [9.056, 3.165, 10.057], [6.691, 6.162, 8.953], [6.467, 0.919, 5.416], [2.234, 3.77, 7.354], [1.094, 2.125, 9.082], [8.578, 7.715, 9.782], [9.268, 0.342, 6.728], [10.313, 2.765, 6.876], [8.32, 5.099, 6.229], [6.543, 8.893, 8.503], [8.865, 2.287, 4.691], [5.536, 10.224, 2.277], [7.322, 8.95, 3.984], [0.312, 6.107, 7.535], [3.135, 6.228, 6.892], [5.552, 2.88, 3.423], [0.473, 3.575, 2.91], [0.305, 0.757, 0.956], [7.583, 1.063, 10.424], [8.59, 7.192, 1.962], [7.739, 2.449, 7.098], [5.585, 0.942, 7.834], [1.238, 5.141, 4.94], [5.197, 3.096, 6.304], [6.517, 3.424, 9.358], [3.803, 4.885, 4.469], [10.172, 5.81, 0.238], [2.915, 2.583, 4.071], [9.422, 9.774, 2.759], [4.354, 7.665, 4.662], [5.095, 4.94, 1.6], [1.993, 1.109, 6.787], [3.288, 9.815, 0.157], [7.253, 6.129, 4.124], [6.063, 8.038, 0.364], [5.753, 5.877, 6.35], [1.63, 9.647, 2.733], [1.538, 9.112, 5.709], [10.045, 7.425, 4.355]], "Si": [[5.49, 3.343, 1.848], [3.598, 5.634, 1.265], [9.045, 1.876, 6.244], [9.521, 7.232, 0.627], [7.515, 2.696, 10.377], [0.31, 9.848, 1.822], [2.681, 10.138, 6.286], [7.236, 6.224, 5.751], [6.909, 7.676, 9.49], [1.379, 2.407, 7.516], [6.228, 1.878, 6.716]]}}, "structure_relaxed_by_dft": {"cubic_cell_side_angstrom": 10.442, "positions_angstrom": {"Al": [[4.235, 6.179, 5.543], [1.61, 5.288, 6.682], [8.8, 8.212, 3.441], [4.41, 3.26, 4.698], [2.045, 4.076, 3.697]], "La": [[5.385, 0.084, 10.019], [9.74, 0.624, 9.229], [7.414, 0.8, 3.237], [2.389, 8.35, 9.487], [8.787, 5.091, 8.498], [1.999, 7.644, 3.895], [3.498, 0.657, 2.659], [5.751, 9.261, 6.246], [0.832, 3.62, 0.625], [9.942, 8.378, 6.693], [5.827, 7.685, 2.612], [9.315, 4.665, 4.11], [4.802, 4.703, 8.402]], "O": [[3.519, 7.133, 1.86], [2.48, 4.759, 2.062], [3.733, 10.377, 5.093], [3.517, 9.355, 7.548], [0.467, 9.227, 8.641], [7.703, 7.564, 6.405], [3.321, 5.552, 10.117], [4.59, 2.358, 1.016], [7.136, 3.241, 1.5], [0.203, 8.408, 0.894], [9.09, 3.206, 10.057], [6.604, 6.217, 8.922], [6.476, 0.912, 5.382], [2.249, 3.732, 7.285], [1.17, 2.167, 9.103], [8.569, 7.619, 9.764], [9.254, 0.289, 6.665], [10.31, 2.682, 6.925], [8.254, 5.004, 6.221], [6.647, 8.967, 8.481], [8.892, 2.28, 4.687], [5.543, 10.201, 2.287], [7.316, 8.955, 4.016], [0.267, 6.046, 7.523], [3.108, 6.2, 6.879], [5.565, 2.883, 3.413], [0.463, 3.579, 2.847], [0.305, 0.721, 0.94], [7.582, 1.134, 0.017], [8.529, 7.233, 1.962], [7.75, 2.389, 7.106], [5.562, 0.973, 7.809], [1.186, 5.103, 4.929], [5.213, 3.096, 6.27], [6.57, 3.5, 9.373], [3.766, 4.885, 4.479], [10.164, 5.812, 0.301], [2.913, 2.57, 4.035], [9.401, 9.767, 2.75], [4.366, 7.654, 4.646], [5.088, 4.964, 1.637], [1.992, 1.046, 6.822], [3.301, 9.916, 0.238], [7.229, 6.119, 4.136], [6.062, 8.107, 0.327], [5.725, 5.862, 6.367], [1.607, 9.614, 2.734], [1.582, 9.022, 5.764], [10.056, 7.414, 4.338]], "Si": [[5.511, 3.376, 1.855], [3.598, 5.633, 1.273], [9.05, 1.835, 6.228], [9.487, 7.232, 0.651], [7.554, 2.758, 10.406], [0.291, 9.832, 1.825], [2.707, 10.088, 6.316], [7.215, 6.172, 5.758], [6.907, 7.715, 9.46], [1.405, 2.375, 7.516], [6.232, 1.872, 6.679]]}}, "run_times": ["a learned potential's quench at 7 K/ps in LAMMPS, 4 melts to a run, 4 runs (399 to 404 atoms): 4,509 to 4,638 s each on 4 vCPUs (AMD EPYC).", "a learned potential's quench of 6 small cells in LAMMPS (78 atoms): 289 s on 4 vCPUs (AMD EPYC).", "r²SCAN relaxation, 6 runs (78 to 81 atoms): 45 to 65 s each on 16 vCPUs (AMD EPYC, Intel Xeon).", "r²SCAN single point, 6 runs (78 to 81 atoms): 6 to 12 s each on 16 vCPUs (AMD EPYC).", "HSE06 single point, 6 runs (78 to 81 atoms): 15 to 79 s each on 16 vCPUs (AMD EPYC, Intel Xeon)."]}